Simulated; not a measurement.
{"formula": "RaLaMgRuO6", "space_group": "I-4", "property": "Bader charges", "method": {"name": "r²SCAN, with Bader's analysis of the density", "program": "our DFT code", "known_error": "In our tests on over 100 crystals, our DFT code's and VASP's mean charges of an element differed by 0.01 e in the median, and by about 0.3 e at most, in perchlorates, where our DFT code's match a calculation with all the electrons."}, "notes": ["A Bader charge is not an oxidation state: in a salt it's usually smaller, and in an alloy it also counts how the atoms share the space.", "Our own script averages the atoms' charges, and gives any maximum of the density on a bond between two like atoms of a non-metal or metalloid to those atoms.", "The values leave out spin–orbit coupling.", "The remaining notes are on the crystal's structure and ground state.", "Nearly all the compounds of Ra from which the hull is built are copies of like elements' compounds, so a missing competing phase is likelier than usual.", "The magnetic orders were compared without spin–orbit coupling, which is strong on Ru, and can change which is lowest.", "r²SCAN can choose the wrong magnetic order, or give one to a crystal that really has none."], "caution": "The crystal's structure or ground state is in some doubt; see the notes after the results.", "values": {"mean_charges_e": {"Ra": 1.61, "La": 2.17, "Mg": 1.76, "Ru": 2.07, "O": -1.27}, "mean_basin_volumes_Å3": {"Ra": 22.1, "La": 18.6, "Mg": 4.6, "Ru": 9.7, "O": 12.5}}, "structure": {"cell": {"a": 5.648, "c": 8.133}, "sites": [["Ra", "2a", 0, 0, 0], ["La", "2b", 0, 0, 0.5], ["Mg", "2c", 0, 0.5, 0.25], ["Ru", "2d", 0, 0.5, 0.75], ["O", "4f", 0, 0.5, 0.5084], ["O", "8g", 0.2017, 0.2176, 0.7312]], "relaxed_in": "r²SCAN", "starting_structure": "a guess, made by putting other elements into another crystal's structure, with its cell estimated from like compounds, by learned potentials and a fit to DFT's volumes"}, "ground_state": {"method": "r²SCAN", "program": "our DFT code", "energy_above_hull_meV_per_atom": 48, "magnetic_order": "antiferromagnetic"}, "notes_on_the_results": {"notes": ["The remaining notes are on the crystal's structure and ground state.", "Without a U, the gap in r²SCAN of a compound with moments on an open d shell can be several times too narrow."]}, "run_times": {"this_property": ["Our DFT code, r²SCAN single point with Bader charges (20 atoms, 150 k-points, spin-polarised): 46 s on 16 vCPUs (Intel Xeon)."]}}